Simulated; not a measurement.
{"property": "nucleation of a metal on a surface: a small cluster, flat against heaped", "metal": "Rh", "atoms": 6, "substrate": "Ir(111)", "series": ["Rh clusters on Ir(111), by the number of atoms", "Clusters of 6 atoms on Ir(111), by the metal", "Clusters of 6 Rh atoms, by the substrate"], "slab": "The slab was cut from the bulk crystal, and its lowest 32 atoms are held. Its cell has 64 atoms.", "method": "Plane-wave PAW DFT, with a dipole correction, a 3×3 k-mesh and 0.15 eV of Gaussian smearing, from which the energies are extrapolated to none. r²SCAN+rVV10 (cutoff 570 eV) chose the structures. RPBE (420 eV) and PBEsol (420 eV) relaxed those again wherever they give a value, with no wider search. Each of these has its own lattice constant. In the DFT code each final energy had a search for lower electronic states with collinear spins, which doesn't try every magnetic order. There is no spin–orbit, zero-point or thermal term, and no vibrations were calculated. The free atom is in each method's lowest state, which needn't be the real atom's.", "search": "The learned potentials PET-MAD-S v1.6.0 and PET-OMat-S v1.0.0 (with D3) relaxed 200 random, grown and altered starts, and any that split or came within 4.3 Å of its periodic image was dropped. r²SCAN+rVV10 at 450 eV on a 2×2 k-mesh shifted off Γ began to relax 18 of their low structures, and went on with 3, of which 2 had the full settings. A potential also chose some of the relaxations' steps, but every structure here ends on DFT's own forces (at most 0.06 eV/Å, or 0.08 in the other relaxed methods).", "definitions": "A cluster is heaped if an atom sits on top of others, or stands over 1.2 Å above one and clearly further from the slab, so an upright one counts. Any other is called flat, and can be tilted, puckered or even three-dimensional. Either may be a saddle. One under which a bond of the slab has parted counts apart, as reacted. Reactions, alloying and defects weren't searched for. But for their difference, the energies are of the lower of flat and heaped, and a positive binding is a gain.", "known_errors": "This method missed our own marks against measurements. In r²SCAN+rVV10, dimers' binding on metals had a median error of 47% (0.09 eV; always guessing the measured median gives 34%), too strong in 6 of 14, with the right sign in 10 of 11 changes over 0.1 eV. Lone atoms' binding, nearly all on metals, had a median error of 26% (0.53 eV; always guessing the measured median gives 15%), too strong in 21 of 26, with the right sign in 48 of 62 changes over 0.1 eV. Whether the flat cluster of six is the lower gave the observed wetting in 50 of 59 pairs, and wrongly said 'wets' in 9 and 'does not wet' in 0, while guessing that metals alone are wetted gets 50. No nitride, silica or passivated face was among these. A search of twice the effort from another seed, on 25 random pairs of this sort, ended over 0.1 eV lower for 8 of 129 structures and as much higher for 1 (by at most 1.2 eV, or 11% of that one's binding against free atoms). It found 6 forms that the first hadn't, and missed 3. With a denser mesh (and a metal one layer thicker) or a wider sheet, the binding per atom of 12 clusters of four against free atoms moved by at most 0.09 eV (2%). Heaped less flat moved by at most 0.11 eV (10% of its mean size), but for one case whose new search missed the lowest heap, by 2.0 eV.", "doubts": ["Some of these results are doubtful; see the notes after them."], "energies_eV": {"heaped less flat, for the whole cluster (positive if flat is lower)": {"r²SCAN+rVV10": 1.26, "RPBE": 1.11, "PBEsol": 1.29}, "binding per atom, against lone adatoms": {"r²SCAN+rVV10": 0.69, "RPBE": 0.52, "PBEsol": 0.71}, "binding of the last atom, against a lone adatom": {"r²SCAN+rVV10": 1.04, "RPBE": 0.89, "PBEsol": 1.16}, "energy per atom over the bulk metal": {"r²SCAN+rVV10": 0.61, "RPBE": 0.49, "PBEsol": 0.69}, "binding per atom, against free atoms": {"r²SCAN+rVV10": 5.18, "RPBE": 4.49, "PBEsol": 5.98}, "binding against two clusters, of 4 and 2 atoms": {"r²SCAN+rVV10": 1.47, "RPBE": 1.28, "PBEsol": 1.74}, "binding against two clusters, of 3 and 3 atoms": {"r²SCAN+rVV10": 1.21, "RPBE": 1.16, "PBEsol": 1.73}}, "agreement_on_the_sign": {"heaped less flat, for the whole cluster (positive if flat is lower)": "all 3 methods agree", "binding per atom, against lone adatoms": "all 3 methods agree"}, "structures_in_r²SCAN+rVV10": {"surface_cell_ang": [[10.84, 0.0], [5.42, 9.39]], "flat": {"shape": "planar", "raised_atoms": 0, "distances_between_neighbours_ang": [2.61, 2.61, 2.61, 2.63, 2.63, 2.63, 2.63, 2.63, 2.63], "each_atom's_nearest_in_the_slab_ang": ["Ir 2.61, Ir 2.64, Ir 2.64", "Ir 2.61, Ir 2.64, Ir 2.64", "Ir 2.61, Ir 2.64, Ir 2.64", "Ir 2.56, Ir 2.56, Ir 2.65", "Ir 2.56, Ir 2.56, Ir 2.65", "Ir 2.56, Ir 2.56, Ir 2.65"], "heights_over_the_clean_slab's_highest_atom_but_H_ang": [2.13, 2.13, 2.13, 2.1, 2.1, 2.1], "largest_move_of_a_slab_atom_but_H_ang": 0.08, "bader_charge_e": 0.21, "atoms'_Hirshfeld_moments_muB": [1.0, 1.0, 1.0, 0.7, 0.8, 0.8], "moment_of_the_cell_muB": 6.7, "work_function_eV": 4.41, "binding_within_the_cluster_lifted_off_and_frozen_eV": 13.53, "binding_of_that_frozen_cluster_to_the_slab_eV": 17.55, "distance_to_its_periodic_image_ang": 5.6, "atoms_from_its_middle_ang": ["Rh -1.30 0.75 0.02", "Rh 1.31 0.75 0.02", "Rh 0.00 -1.51 0.02", "Rh -2.63 -1.52 -0.02", "Rh 2.63 -1.52 -0.02", "Rh 0.00 3.04 -0.02"], "nearest_slab_atoms_ang": ["Ir -2.76 0.02 -2.06", "Ir -1.36 -2.40 -2.06", "Ir 2.77 0.02 -2.06", "Ir 1.40 2.38 -2.06", "Ir -1.40 2.38 -2.06", "Ir 1.36 -2.40 -2.06", "Ir 0.00 0.00 -2.12", "Ir -4.07 -2.35 -2.08", "Ir 0.00 4.71 -2.08", "Ir 4.08 -2.35 -2.08"]}, "heaped": {"shape": "three-dimensional", "raised_atoms": 1, "distances_between_neighbours_ang": [2.52, 2.52, 2.52, 2.56, 2.56, 2.61, 2.66, 2.66, 2.73, 2.73], "each_atom's_nearest_in_the_slab_ang": ["Ir 2.58, Ir 2.60, Ir 2.60", "Ir 2.58, Ir 2.60, Ir 2.60", "Ir 3.59", "Ir 2.54, Ir 2.54, Ir 2.68", "Ir 2.50, Ir 2.67, Ir 2.86", "Ir 2.50, Ir 2.67, Ir 2.86"], "heights_over_the_clean_slab's_highest_atom_but_H_ang": [2.09, 2.09, 3.47, 2.03, 2.17, 2.17], "largest_move_of_a_slab_atom_but_H_ang": 0.08, "bader_charge_e": 0.33, "atoms'_Hirshfeld_moments_muB": [0.9, 0.9, 1.2, 1.0, 0.9, 0.9], "moment_of_the_cell_muB": 6.6, "work_function_eV": 4.52, "binding_within_the_cluster_lifted_off_and_frozen_eV": 15.25, "binding_of_that_frozen_cluster_to_the_slab_eV": 14.57, "distance_to_its_periodic_image_ang": 6.3, "atoms_from_its_middle_ang": ["Rh 2.11 0.29 -0.24", "Rh 0.81 -1.97 -0.24", "Rh 0.02 -0.01 1.14", "Rh -1.76 1.02 -0.31", "Rh -1.73 -1.64 -0.17", "Rh 0.56 2.32 -0.17"], "nearest_slab_atoms_ang": ["Ir -0.57 1.92 -2.36", "Ir -1.95 -0.47 -2.36", "Ir 0.81 -0.47 -2.34", "Ir 2.17 -2.83 -2.28", "Ir 3.54 -0.46 -2.28", "Ir 2.16 1.93 -2.27", "Ir -0.59 -2.84 -2.27", "Ir -3.32 1.92 -2.29", "Ir 0.78 4.24 -2.27", "Ir -3.28 -2.80 -2.27"]}}, "lone_adatom": {"binding_against_the_free_atom_eV": {"r²SCAN+rVV10": 4.49, "RPBE": 3.97, "PBEsol": 5.27}, "in_r²SCAN+rVV10": {"each_atom's_nearest_in_the_slab_ang": ["Ir 2.48, Ir 2.48, Ir 2.48"], "heights_over_the_clean_slab's_highest_atom_but_H_ang": [1.9], "largest_move_of_a_slab_atom_but_H_ang": 0.1, "bader_charge_e": 0.1, "atoms'_Hirshfeld_moments_muB": [0.6], "moment_of_the_cell_muB": 0.9, "work_function_eV": 4.99}}, "free_atom's_unpaired_electrons": {"r²SCAN+rVV10": 3.0, "RPBE": 3.0, "PBEsol": 3.0}, "bulk_metal_cohesive_energy_eV": {"r²SCAN+rVV10": 5.79, "RPBE": 4.99, "PBEsol": 6.68}, "clean_slab_in_r²SCAN+rVV10": {"work_function_eV": 5.57}, "other_runs": "Those of the lone adatom, the clean slab and the other references are in this pair's record of two atoms, and each smaller cluster's in its own.", "notes_on_the_results": {"doubts": ["With 4 and 6 Rh a learned potential gave a lower structure that came too near its periodic image, such as an endless chain, so a larger cell may hold a lower and longer shape.", "The program questioned the state or energy of the heaped cluster in r²SCAN+rVV10 (unconfirmed_state)."]}, "run_times": ["search for a cluster's structures on the learned potential PET-MAD-S v1.6.0 (70 atoms): 641 s on 8 vCPUs (AMD EPYC).", "search for a cluster's structures on the learned potential PET-OMat-S v1.0.0 (70 atoms): 172 s on 8 vCPUs (Intel Xeon).", "r²SCAN+rVV10 points of a first look at a cluster (first steps chosen on PET-MAD-S v1.6.0, corrected to them), in the DFT code, 12 runs (70 atoms): 188 to 671 s each on 8 vCPUs (AMD EPYC, Intel Xeon).", "r²SCAN+rVV10 points of a first look at a cluster (first steps chosen on PET-OMat-S v1.0.0, corrected to them), in the DFT code, 6 runs (70 atoms): 202 to 730 s each on 8 vCPUs (AMD EPYC, Intel Xeon).", "r²SCAN+rVV10 points that relax a cluster, with the search for lower states (first steps chosen on PET-OMat-S v1.0.0, corrected to them), in the DFT code, 2 runs (70 atoms): 1,283 to 1,925 s each on 16 vCPUs (Intel Xeon).", "RPBE points that relax a cluster, with the search for lower states (first steps chosen on PET-OMat-S v1.0.0, corrected to them), in the DFT code, 2 runs (70 atoms): 377 to 588 s each on 16 vCPUs (AMD EPYC, Intel Xeon).", "PBEsol points that relax a cluster, with the search for lower states (first steps chosen on PET-OMat-S v1.0.0, corrected to them), in the DFT code, 2 runs (70 atoms): 328 to 663 s each on 16 vCPUs (AMD EPYC, Intel Xeon).", "r²SCAN+rVV10 single points of a cluster lifted off its slab, with the search for lower states, in the DFT code, 2 runs (6 atoms): 460 to 836 s each on 8 vCPUs (AMD EPYC)."]}